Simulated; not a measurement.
{"formula": "Mg6MnN5", "space_group": "P6_3/mcm", "property": "orbital make-up of the electronic states", "method": {"name": "r²SCAN, with Löwdin's projections of the states", "program": "our DFT code", "known_error": "In our tests on 61 crystals, our DFT code and VASP agreed within 0.05 eV on a centre and 1 point on a share nine times in ten, but another choice of orbitals often changes a share by 10 to 60% of itself, and typically moves a centre by 0.1 eV, or by 0.3 for an early metal's d and 0.7 for a metal's p."}, "notes": ["Our DFT code projects the states on free atoms' orbitals, made orthogonal by Löwdin's method, and our own script averages over energy, so counts and shares are approximate.", "A shell's centre is the mean energy of the middle 80% of its filled states, over all its element's atoms, and its marks are the means around their 10% and 90% points. Its count includes its share of the bonds, so a formally empty shell has one too.", "What a shell has below the lowest energy that is counted, as in the 2s bands of N, O and F, is left out, so its count can be short.", "Energies are from the valence-band top, and states are counted down to −12 eV. A shell may have gaps between its marks, so its centre is a mean and needn't be a level. Weight in a distant band can pull a mark far out, and the centre too.", "The shares of the highest filled and the lowest empty state are means over any states that are degenerate with them. Those within 0.3 eV can differ, since a flatter band nearby can outweigh that state.", "The rest of the states lies in shells that aren't named, such as most elements' outer s, or in no orbital, as between the atoms. At the lowest empty state it is so large that the named shells are a poor description. Most metals' empty p shells aren't projected on, so their neighbours' counts and shares take in part of that weight.", "The remaining notes are on the crystal's structure and ground state.", "r²SCAN can choose the wrong magnetic order, or give one to a crystal that really has none."], "caution": "The crystal's structure or ground state is in some doubt; see the notes after the results.", "values": {"filled_shells": {"Mn 3d": {"electrons_per_atom": 5.5, "centre_eV": -2.64, "lower_mark_eV": -5.3, "upper_mark_eV": -0.1}, "N 2p": {"electrons_per_atom": 4.8, "centre_eV": -2.95, "lower_mark_eV": -5.0, "upper_mark_eV": -1.1}}, "shares_within_0.3_eV_of_the_valence_band_top_percent": {"N 2p": 49, "Mn 3d": 46, "the rest": 5}, "shares_within_0.3_eV_of_the_conduction_band_bottom_percent": {"Mn 3d": 44, "N 2p": 39, "the rest": 17}, "shares_of_the_highest_filled_state_percent": {"N 2p": 52, "Mn 3d": 43, "the rest": 4}, "shares_of_the_lowest_empty_state_percent": {"N 2p": 22, "the rest": 78}}, "structure": {"cell": {"a": 5.569, "c": 10.917}, "sites": [["Mg", "12k", 0.407, 0, 0.1157], ["Mn", "2a", 0, 0, 0.25], ["N", "4d", "1/3", "2/3", 0], ["N", "6g", 0.6878, 0, 0.25]], "relaxed_in": "r²SCAN", "starting_structure": "a guess, made by putting other elements into another crystal's structure, and relaxing or resizing it with learned potentials"}, "ground_state": {"method": "r²SCAN", "program": "our DFT code", "energy_above_hull_meV_per_atom": 100, "magnetic_order": "antiferromagnetic"}, "notes_on_the_results": {"notes": ["The remaining notes are on the crystal's structure and ground state.", "Without a U, the gap in r²SCAN of a compound with moments on an open d shell can be several times too narrow."]}, "run_times": {"this_property": ["Our DFT code, r²SCAN single point with density of states (24 atoms, 75 k-points, 720-point k-mesh for the density of states, spin-polarised): 54 s on 16 vCPUs (AMD EPYC)."]}}